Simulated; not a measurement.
{"title": "Br dissolved in TaSi₂, between its sites and at its vacancies", "series": ["Br in silicides, at vacancies", "Br in silicides, between the sites", "Light impurities in TaSi₂, at Si vacancies", "Light impurities in TaSi₂, at Ta vacancies", "Light impurities in TaSi₂, between the sites"], "method": "Plane-wave PAW DFT in VASP 6.6.1, in a neutral periodic cell of the ideal crystal, of fixed size, with no spin–orbit coupling. The supercells have no spin, though PBEsol tested the guest's main structures for a moment. The learned potentials PET-OMat-S 1.0 and PET-MAD-S 1.6 proposed structures and shaped the optimiser's steps, and give none of the values. r²SCAN relaxed them with quicker settings: a coarse 2×2×2 k-mesh, a smearing of 0.2 eV, a cutoff of 400 eV, and softer PAW datasets, some with fewer semicore shells. Those also gave the guest's force constants, by central differences with the host held still. Its final energies are single points at 500 eV, with the recommended or harder datasets, on a 5×4×4 mesh in the coarse mesh's density (Harris's energy), extrapolated from a smearing of 0.1 eV to none. For those each structure was given any symmetry that it had within 0.1 Å, and stretched to those datasets' lattice, which was relaxed at 800 eV. r²SCAN+rVV10, PBEsol and RPBE gave single points at those structures on the coarse mesh, stretched to each one's own lattice (for r²SCAN+rVV10 only to first order, by the pressure), and take r²SCAN's correction for the mesh and its force constants. Each relaxed its own gases and elements.", "search": "Each potential relaxed the guest from starts all over the crystal and within 2.8 Å of each vacancy, and shook the lowest forms. Forms with a neighbour of another element in the vacancy, and the guest at that neighbour's site, were also sought. r²SCAN screened the unlike low ones by single points, and relaxed the likeliest. A lower form can be missed, and the guest meets no other defect or guest. Twenty random cases were searched again, harder and from another seed but with the same potentials. They gave no lower interstitial, and one trap that was 0.04 eV lower. ", "definitions": "A solution energy is that of putting one guest atom in the crystal, in the lowest form found, and is positive where that costs energy. It's static unless it has the zero-point energies, of the guest and the gas alone. At a vacancy the guest may take the empty site or lie beside it, and the removed atom joins its own pure element (diamond-cubic Si; body-centred cubic Ta), so those energies are lower in a crystal that is poor in that element, and the sites are not for one equilibrium. A binding energy is that gained when an interstitial guest meets a vacancy that is already there. A solubility is the guests per host atom in equilibrium with 1 bar of each named gas, for an ideal gas and guests that don't meet. Above about −2 it only says how far the guest's activity must fall for the solution to be dilute, and any compound that the guest forms with the host would cap it. Values at a temperature count the guest's own harmonic vibrations and its equivalent places, but not the host's vibrations, expansion, melting or changes of phase, which can be worth a decade or two. A relaxation volume is the defect's swelling of the crystal at a fixed shape: the rise in the cell's pressure times its volume, over the bulk modulus for an even scaling of the perfect crystal. A free crystal's can differ much where the crystal is anisotropic or its atoms shift under pressure, and a small one even in sign. The strain energy is roughly what the even swelling would release, and hasn't been taken off.", "known_errors": "We found no sound measurement for this sort of guest and host, so these values are unchecked. In tests, a still finer mesh moved solution and binding energies by up to 0.07 eV (6%) in eight cases, harder datasets at 600 eV by up to 0.04 eV (1%) in six, and a self-consistent density moved five solution energies by up to 0.03 eV (1%). Seventeen metals' vacancies were within 3% of a second program's. The fine mesh's own correction can be 0.6 eV (20 to 60%), so the other methods, which borrow it, aren't wholly independent. The cell's size wasn't tested. Relaxation volumes come from the coarse mesh, and were up to 12% off for five interstitials, and probably about 20% for copper's vacancy, though one doubtful test gave 50%.", "doubts": ["Some of these results are doubtful; see the notes after them."], "host": {"name": "TaSi₂", "structure": "CrSi₂ type", "space_group": "P6_222 (180)", "r²SCAN lattice constants, Å": [4.782, 4.781, 6.559], "r²SCAN bulk modulus, under a uniform stretch with no relaxation, GPa": 198, "supercell": "162 sites, about 13 Å or more from their images", "formation energy, eV per atom": {"r²SCAN": -0.45, "r²SCAN+rVV10": -0.48, "PBEsol": -0.58, "RPBE": -0.45}, "r²SCAN mean Bader charges, e": {"Ta": 0.93, "Si": -0.47}}, "forms": {"as an interstitial": {"solution energy, eV": {"from Br₂ gas": {"static": {"r²SCAN": 7.58, "r²SCAN+rVV10": 7.42, "PBEsol": 7.12, "RPBE": 7.6}, "with zero-point energies": {"r²SCAN": 7.6, "r²SCAN+rVV10": 7.45, "PBEsol": 7.14, "RPBE": 7.63}}, "from HBr, leaving H₂": {"static": {"r²SCAN": 8.12, "r²SCAN+rVV10": 7.96, "PBEsol": 7.65, "RPBE": 8.08}, "with zero-point energies": {"r²SCAN": 8.13, "r²SCAN+rVV10": 7.96, "PBEsol": 7.65, "RPBE": 8.09}}}, "agreement": "r²SCAN, r²SCAN+rVV10, PBEsol and RPBE put the static solution energy from Br₂ gas from 7.12 to 7.60 eV, a spread of 6% of r²SCAN's value.", "log₁₀ of the solubility in this form": {"under Br₂": {"100 °C": {"r²SCAN": -107.4, "r²SCAN+rVV10": -105.3, "PBEsol": -101.2, "RPBE": -107.8}, "400 °C": {"r²SCAN": -61.6, "r²SCAN+rVV10": -60.4, "PBEsol": -58.1, "RPBE": -61.8}, "800 °C": {"r²SCAN": -40.3, "r²SCAN+rVV10": -39.5, "PBEsol": -38.1, "RPBE": -40.4}}, "under HBr and H₂": {"100 °C": {"r²SCAN": -115.1, "r²SCAN+rVV10": -112.9, "PBEsol": -108.7, "RPBE": -114.6}, "400 °C": {"r²SCAN": -66.0, "r²SCAN+rVV10": -64.8, "PBEsol": -62.5, "RPBE": -65.8}, "800 °C": {"r²SCAN": -43.2, "r²SCAN+rVV10": -42.4, "PBEsol": -41.0, "RPBE": -43.1}}}, "r²SCAN's lowest form": {"form": "The guest is on a site of Si, 0.04 Å from its centre. Site with no atom of its own within 0.7 Å: Si (2.8 Å from the guest). An atom of Si (3.0 Å from the guest) lies off the sites, or shares one. An atom of Si (3.7 Å from the guest) lies off the sites, or shares one.", "guest's nearest atoms' distances, Å": {"Ta": [2.64, 2.66, 2.76, 2.76, 2.93], "Si": [2.79, 2.81, 2.82, 2.94, 3.03, 3.17, 3.18, 3.37]}, "guest's Bader charge, e": -0.68, "guest's Bader volume, Å³": 17.9, "quanta of the guest's vibrations, meV": [20, 21, 25], "relaxation volume, Å³": 25.0, "strain energy of the fixed cell, eV": 0.17, "atoms around the guest (x y z from it, Å)": "Ta -1.22 0.63 2.26; Ta 0.02 -1.50 -2.19; Ta 0.03 2.76 0.02; Ta 2.36 -1.43 0.02; Si 0.01 1.48 -2.37; Si 1.30 -0.75 2.37; Si 2.46 1.38 0.01; Ta -2.49 -1.53 0.03; Si -0.12 -2.94 0.01; Si -2.33 1.91 0.38; Si 1.17 1.95 2.21; Si 2.32 -0.03 -2.18; Si -1.24 -2.22 2.21; Si -2.29 -0.54 -2.50"}}, "at the Si vacancy": {"lone vacancy's formation energy, eV": {"r²SCAN": 1.94, "r²SCAN+rVV10": 2.07, "PBEsol": 2.31, "RPBE": 1.82}, "solution energy, with the making of the vacancy, eV": {"from Br₂ gas": {"static": {"r²SCAN": 3.6, "r²SCAN+rVV10": 3.43, "PBEsol": 3.24, "RPBE": 3.81}, "with zero-point energies": {"r²SCAN": 3.63, "r²SCAN+rVV10": 3.45, "PBEsol": 3.27, "RPBE": 3.84}}, "from HBr, leaving H₂": {"static": {"r²SCAN": 4.14, "r²SCAN+rVV10": 3.96, "PBEsol": 3.77, "RPBE": 4.29}, "with zero-point energies": {"r²SCAN": 4.15, "r²SCAN+rVV10": 3.97, "PBEsol": 3.78, "RPBE": 4.3}}}, "binding energy, eV": {"static": {"r²SCAN": 5.92, "r²SCAN+rVV10": 6.07, "PBEsol": 6.19, "RPBE": 5.61}, "with zero-point energies": {"r²SCAN": 5.92, "r²SCAN+rVV10": 6.07, "PBEsol": 6.19, "RPBE": 5.61}}, "agreement": "r²SCAN, r²SCAN+rVV10, PBEsol and RPBE put the static binding energy from 5.61 to 6.19 eV, a spread of 10% of r²SCAN's value.", "log₁₀ of the vacancies per host atom that would trap half of the guests": {"100 °C": {"r²SCAN": -79.8, "r²SCAN+rVV10": -81.8, "PBEsol": -83.4, "RPBE": -75.6}, "400 °C": {"r²SCAN": -44.1, "r²SCAN+rVV10": -45.2, "PBEsol": -46.1, "RPBE": -41.8}, "800 °C": {"r²SCAN": -27.6, "r²SCAN+rVV10": -28.3, "PBEsol": -28.8, "RPBE": -26.1}}, "in r²SCAN": {"form": "The guest is on a site of Si, 0.06 Å from its centre.", "guest's nearest atoms' distances, Å": {"Ta": [2.62, 2.62, 2.71, 2.71, 2.96], "Si": [2.76, 2.77, 2.77, 2.94, 2.94, 3.14, 3.14, 3.38, 3.38]}, "guest's Bader charge, e": -0.7, "guest's Bader volume, Å³": 17.4, "quanta of the guest's vibrations, meV": [22, 23, 27], "relaxation volume, Å³": 6.6, "strain energy of the fixed cell, eV": 0.01, "atoms around the guest (x y z from it, Å)": "Ta 1.31 -0.63 2.18; Ta 0.11 1.45 -2.18; Ta -2.30 1.44 0.00; Ta 0.10 -2.71 0.00; Si -2.39 -1.38 0.00; Si -1.23 0.77 2.37; Si 0.05 -1.45 -2.37; Si 0.20 2.94 -0.01; Si 2.65 -1.29 0.01; Ta 2.56 1.48 0.00; Si -2.24 0.03 -2.19; Si -1.09 -1.96 2.19; Si 2.57 0.04 -2.19; Si 1.32 2.21 2.19"}}, "at the Ta vacancy": {"lone vacancy's formation energy, eV": {"r²SCAN": 3.37, "r²SCAN+rVV10": 3.46, "PBEsol": 3.29, "RPBE": 3.0}, "solution energy, with the making of the vacancy, eV": {"from Br₂ gas": {"static": {"r²SCAN": 7.02, "r²SCAN+rVV10": 6.86, "PBEsol": 6.23, "RPBE": 6.76}, "with zero-point energies": {"r²SCAN": 7.05, "r²SCAN+rVV10": 6.88, "PBEsol": 6.25, "RPBE": 6.78}}, "from HBr, leaving H₂": {"static": {"r²SCAN": 7.56, "r²SCAN+rVV10": 7.39, "PBEsol": 6.76, "RPBE": 7.23}, "with zero-point energies": {"r²SCAN": 7.57, "r²SCAN+rVV10": 7.4, "PBEsol": 6.76, "RPBE": 7.24}}}, "binding energy, eV": {"static": {"r²SCAN": 3.93, "r²SCAN+rVV10": 4.03, "PBEsol": 4.18, "RPBE": 3.85}, "with zero-point energies": {"r²SCAN": 3.93, "r²SCAN+rVV10": 4.03, "PBEsol": 4.18, "RPBE": 3.85}}, "agreement": "r²SCAN, r²SCAN+rVV10, PBEsol and RPBE put the static binding energy from 3.85 to 4.18 eV, a spread of 8% of r²SCAN's value.", "log₁₀ of the vacancies per host atom that would trap half of the guests": {"100 °C": {"r²SCAN": -53.5, "r²SCAN+rVV10": -54.8, "PBEsol": -56.9, "RPBE": -52.5}, "400 °C": {"r²SCAN": -29.9, "r²SCAN+rVV10": -30.6, "PBEsol": -31.7, "RPBE": -29.3}, "800 °C": {"r²SCAN": -18.9, "r²SCAN+rVV10": -19.4, "PBEsol": -20.1, "RPBE": -18.5}}, "in r²SCAN": {"form": "The guest lies 0.87 Å from the nearest site, which is one of Ta. Site with no atom of its own within 0.7 Å: Ta (0.9 Å from the guest).", "guest's nearest atoms' distances, Å": {"Si": [2.38, 2.47, 2.52, 2.56, 2.84, 2.94], "Ta": [2.69]}, "guest's Bader charge, e": -0.78, "guest's Bader volume, Å³": 18.4, "quanta of the guest's vibrations, meV": [19, 24, 26], "relaxation volume, Å³": 11.2, "strain energy of the fixed cell, eV": 0.03, "atoms around the guest (x y z from it, Å)": "Si -1.99 -1.31 -0.01; Si -0.34 1.05 -2.22; Si -0.32 -0.33 2.48; Si -1.77 1.83 0.23; Ta -0.35 -1.73 -2.03; Si 0.86 -2.70 0.16; Si 2.04 -0.32 -2.10; Si 1.94 0.93 2.27; Si 0.81 3.14 0.12; Si 3.15 -0.98 0.14; Ta -0.38 2.39 2.36; Si -2.71 -0.30 -2.10; Si 3.12 1.56 0.11"}}}, "notes_on_the_results": {"doubts": ["In the lowest interstitial at least one of the host's atoms has left its own site, which may take a high barrier. The values assume that such an atom stays near, though it may go off altogether and leave the guest with a vacancy."]}, "run_times": ["a perfect crystal, relaxed in r²SCAN in VASP, 4 runs (1 to 9 atoms): 60 to 698 s each on 32 vCPUs (AMD EPYC, Intel Xeon).", "a perfect crystal, relaxed in PBEsol in VASP, 3 runs (1 to 9 atoms): 35 to 310 s each on 32 vCPUs (AMD EPYC, Intel Xeon).", "a perfect crystal, relaxed in RPBE in VASP, 3 runs (1 to 9 atoms): 33 to 345 s each on 32 vCPUs (AMD EPYC, Intel Xeon).", "a perfect crystal, relaxed in r²SCAN+rVV10 in VASP, 3 runs (1 to 9 atoms): 73 to 308 s each on 32 vCPUs (AMD EPYC, Intel Xeon).", "a reference gas, relaxed in r²SCAN in VASP, with its vibrations, 3 runs (2 atoms): 171 to 225 s each on 16 vCPUs (AMD EPYC).", "a reference gas, relaxed in PBEsol in VASP, with its vibrations, 3 runs (2 atoms): 78 to 195 s each on 16 vCPUs (AMD EPYC).", "a reference gas, relaxed in RPBE in VASP, with its vibrations, 3 runs (2 atoms): 80 to 177 s each on 16 vCPUs (AMD EPYC).", "a reference gas, relaxed in r²SCAN+rVV10 in VASP, with its vibrations, 3 runs (2 atoms): 389 to 766 s each on 16 vCPUs (AMD EPYC).", "single points in r²SCAN and r²SCAN+rVV10 in VASP, with Bader charges by critic2, and r²SCAN's levels on the fine mesh, 12 runs (161 to 163 atoms): 3,279 to 11,140 s each on 32 vCPUs (AMD EPYC, Intel Xeon).", "a PBEsol single point in VASP, on the coarse mesh, 12 runs (161 to 163 atoms): 876 to 1,900 s each on 16 vCPUs (AMD EPYC, Intel Xeon).", "a RPBE single point in VASP, on the coarse mesh, 12 runs (161 to 163 atoms): 727 to 1,958 s each on 16 vCPUs (AMD EPYC, Intel Xeon).", "a search for forms and paths with the learned potential PET-OMat-S 1.0, which only proposes structures (163 atoms): 1,360 s on 8 vCPUs (AMD EPYC).", "a search for forms and paths with the learned potential PET-MAD-S 1.6, which only proposes structures (163 atoms): 2,613 s on 8 vCPUs (AMD EPYC).", "the choice of the next runs, with any further paths from the learned potential PET-OMat-S 1.0, 9 runs: 3 to 608 s each on 4 vCPUs (AMD EPYC, Intel Xeon).", "a r²SCAN single point in VASP, to screen a proposed structure, 84 runs (161 to 163 atoms): 647 to 3,316 s each on 16 vCPUs (AMD EPYC, Intel Xeon).", "a r²SCAN relaxation in VASP, with the guest's force constants, 10 runs (162 to 163 atoms): 2,464 to 8,751 s each on 32 vCPUs (AMD EPYC, Intel Xeon).", "a r²SCAN search for a saddle in VASP, with the guest's force constants and a descent to its ends, 9 runs (163 atoms): 2,249 to 22,323 s each on 32 vCPUs (AMD EPYC, Intel Xeon).", "PBEsol single points in VASP, with and without spin, 4 runs (162 to 163 atoms): 2,358 to 3,162 s each on 16 vCPUs (AMD EPYC, Intel Xeon).", "a search for single sites' forms with the learned potential PET-MAD-S 1.6, which only proposes structures, 2 runs (161 atoms): 593 to 690 s each on 4 vCPUs (AMD EPYC).", "a search for single sites' forms with the learned potential PET-OMat-S 1.0, which only proposes structures, 2 runs (161 atoms): 375 to 450 s each on 4 vCPUs (AMD EPYC).", "a r²SCAN relaxation in VASP, 2 runs (161 atoms): 1,169 to 3,046 s each on 32 vCPUs (AMD EPYC).", "a search for the guest's forms at a vacancy with the learned potential PET-OMat-S 1.0, which only proposes structures, 4 runs (162 atoms): 164 to 301 s each on 8 vCPUs (AMD EPYC, Intel Xeon).", "a search for the guest's forms at a vacancy with the learned potential PET-MAD-S 1.6, which only proposes structures, 2 runs (162 atoms): 400 to 427 s each on 8 vCPUs (AMD EPYC)."]}